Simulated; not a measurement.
{"material": "P4₂/mnm IrO₂(100) on R-3m Sr₃V₂O₈(01-12)", "family": "metals on semiconductors and insulators", "design": {"substrate": "Sr3V2O8", "film": "IrO2", "fit": 1}, "method": "One abrupt interface between two stoichiometric slabs in vacuum, at 0 K, with the film strained to the substrate. Indices are on the axes of each space group's standard setting. Each crystal was relaxed beforehand in r²SCAN+rVV10 in VASP. The learned potential PET-MAD ranked its faces and endings, and with D3 chose the arrangement, and but for magnetic metals and some other magnets set the film's thinning and inner displacements and each slab's far face, which DFT holds as they are. r²SCAN+rVV10 in our DFT code (PAW, 480 eV, dipole correction) relaxed up to 6 Å on each side of the interface, and the same atoms of each slab alone, for up to three pairs of endings. The values are those of the pair with the highest work of separation less the cost of its two cuts, which is the potential's less what the bare slabs gain in DFT. Band edges are those of the unstrained bulk crystals in HSE06, plus any spin–orbit shift from r²SCAN in VASP, lined up by the atoms' potentials in each slab's middle, and followed to the interface along any field there.", "check_against_measurements": {"summary": "The barriers were compared with published measurements on 249 pairs, whatever face was measured and with a pair's two barriers related by its measured gap, and were 0.45 eV off for electrons and 0.53 for holes (root mean square), with the largest misses on wide gaps. Their differences between two substrates under one metal beat predicting none, though for electrons only narrowly without the gaps of over 5 eV, but those between two metals on one substrate didn't: they were 0.44 eV off against 0.38, though 70% of those measured at 0.2 eV or more had the right sign. The works were compared with those of 62 pairs, mostly from liquid drops on ceramics or glass and then raised by 28% (the median by which the solid metals' calculated surface energies exceed their liquids' measured surface tensions), and were 0.76 J/m² too high on average, most of all on nitrides, SiC and diamond, and their differences were worse than predicting none (1.04 against 0.54 J/m²). The dipole is unchecked. Where two metals' barriers were calculated to differ by 0.65 eV or more, the measured difference was typically a third of that, so a ranking of metals is the calculation's, and may not hold in real contacts. The 25 electron barriers that were calculated at 0.6 eV or less, with 1.5 eV or more for holes, were 0.5 eV too low on average. About a fifth of the library was added after this comparison: most of its magnets, ordered alloys and semimetals, every crystal of over 24 atoms, and those with Pr, Nd or a noble gas. Eleven electron barriers with those metals, seven of them Cr's, were then 0.77 eV off, or 0.43 without Cr on BN, which was 2.2 eV too low. Three more were stopped unfinished.", "properties": {"electron barrier": {"bar": "missed, with an error in a change of substrate of 0.63 eV, against a bar of 0.40 and 1.31 for predicting no change", "least_change_taken_as_resolved": "0.65 eV"}, "hole barrier": {"bar": "missed, with an error in a change of substrate of 0.80 eV, against a bar of 0.40 and 1.71 for predicting no change", "least_change_taken_as_resolved": "0.8 eV"}}, "failed": {"a barrier's change between two metals on one substrate": "an error of 0.44 eV, against a bar of 0.40 and 0.38 for predicting no change", "work of separation": "an error in a change of 1.04 J/m², against a bar of 0.45 and 0.54 for predicting no change"}}, "known_limit": "Against measurements of liquid metals on crystals with a gap, this method's works of separation did worse than predicting no change. They are those of ideal, clean faces, and can be many times the measured ones, above all on diamond, SiC and nitrides. Our DFT code often warns that a k-mesh, which is shifted off Γ, lacks the crystal's symmetry. For 107 bulk crystals with that warning, the HSE06 gaps were within 0.1 eV of VASP's. Its effect on the slabs is untested.", "warnings": ["Nothing tests how far the two crystals would react in time, or whether this interface could be grown. Other faces, endings or oxygen contents can give very different values."], "substrate": {"formula": "Sr3V2O8", "space_group": "R-3m", "lattice_lengths_A": [5.579, 5.579, 20.135], "face": "(01-12)", "cells_in_the_ending": 1, "outer_planes_before_relaxing": "SrO, O at 0.5 Å, V at 1.2 Å, SrO₂ at 1.9 Å", "on_the_relaxed_bare_face": "each element's outermost atom lies at a depth of 0.0 Å for O, 0.6 Å for Sr and 1.2 Å for V", "hse06_gap_eV": 5.23, "r2scan_rvv10_gap_without_spin_orbit_coupling_eV": 4.06, "spin_orbit_coupling_included": true, "bare_ionisation_energy_eV": 7.21, "bare_electron_affinity_eV": 1.97}, "film": {"formula": "IrO2", "space_group": "P4_2/mnm", "lattice_lengths_A": [4.47, 4.47, 3.159], "face": "(100)", "cells_in_the_ending": 1, "outer_planes_before_relaxing": "O, Ir at 0.9 Å, O at 1.7 Å, O at 2.2 Å", "on_the_relaxed_bare_face": "each element's outermost atom lies at a depth of 0.0 Å for O and 0.9 Å for Ir", "note": "The lattice lengths are the unstrained crystal's, and the bare levels the strained film's.", "bare_work_function_eV": 6.13}, "fit": "3 cells of IrO₂(100) on 1 of Sr₃V₂O₈(01-12), with [01-1] along [2-1-10], in 41.5 Å² and 119 atoms; the film is strained by +1.9% and −3.8% in the plane and +1.3% along its normal", "values": {"electron_barrier_eV": 2.57, "hole_barrier_eV": 2.66, "work_of_separation_J_per_m2": 1.78, "shortest_distance_across_A": 1.99, "interface_dipole_eV": 1.59}, "standard_errors": {}, "definitions": {"electron_barrier_eV": "The substrate's conduction edge less the Fermi level.", "hole_barrier_eV": "The Fermi level less the substrate's valence edge.", "work_of_separation_J_per_m2": "The energy to part the interface into two relaxed slabs, with the film still strained.", "shortest_distance_across_A": "The shortest distance between an atom of the substrate and one of the film.", "interface_dipole_eV": "How far joining raises the film's levels against the substrate's, from where a common vacuum level puts them."}, "search": ["the learned potential PET-MAD, with D3's dispersion, relaxed 32 placings, and has a work of separation of 1.56 J/m² for this one", "Sr₃V₂O₈ ends, before relaxing and in one cell of its face, in SrO, O at 0.5 Å, V at 1.2 Å, SrO₂ at 1.9 Å", "IrO₂ ends, before relaxing and in one cell of its face, in O, Ir at 0.9 Å, O at 1.7 Å, O at 2.2 Å"], "other_endings": [], "bonding": "shortest distance across 1.99 Å (Ir–O, the film's atom first); contacts within 1.17 times their covalent radii and 0.7 Å of both atoms' shortest: Ir–O 4.8 per nm² at 1.99–2.02 Å, O–Sr 4.8 per nm² at 2.30–2.66 Å, O–V 2.4 per nm² at 2.46 Å", "structure": {"cell_A": [[5.579, 0.0, 0.0], [0.0, 7.445, 0.0], [0.0, 0.0, 50.4]], "symbols": "O Sr O V O O Sr O O V O Sr O O Sr O V O O Sr O O V O Sr O O Sr O V O O Sr O O V O Sr O O Sr O V O O Sr O O V O Sr O O Sr O V O O Sr O O V O Sr O O Ir O O Ir O O Ir O O Ir O O Ir O O Ir O O Ir O O Ir O O Ir O O Ir O O Ir O O Ir O O Ir O O Ir O O Ir O O Ir O O Ir O O Ir O", "substrate_atoms": 65, "positions_from_the_learned_potential_A": [[2.36, 3.59, 7.28], [0.09, 2.87, 7.93], [2.17, 6.24, 8.05], [2.67, 4.71, 8.51], [4.3, 1.29, 9.32], [1.4, 1.45, 9.44], [0.25, 6.61, 9.63], [1.56, 4.33, 9.8], [4.35, 4.61, 9.05], [2.87, 1.16, 10.25], [2.74, 7.09, 11.03], [0.03, 2.87, 11.28], [2.99, 2.36, 11.48], [5.51, 5.38, 11.82], [2.81, 4.88, 12.06], [0.04, 0.68, 12.29], [5.58, 6.6, 13.02], [1.4, 3.37, 13.68], [4.18, 3.37, 13.68], [2.79, 1.17, 13.84], [4.18, 6.42, 14.0], [1.4, 6.42, 14.0], [5.58, 3.19, 14.66], [5.58, 1.66, 15.39], [2.79, 4.95, 15.6], [5.58, 4.41, 15.86], [2.79, 0.02, 16.17], [5.58, 6.93, 16.43], [2.79, 2.78, 16.64], [2.79, 1.25, 17.37], [4.18, 5.46, 18.03], [1.39, 5.46, 18.03], [5.58, 3.26, 18.19], [1.39, 1.07, 18.35], [4.18, 1.07, 18.35], [2.79, 5.28, 19.01], [2.79, 3.75, 19.75], [0.0, 7.04, 19.95], [2.79, 6.5, 20.21], [0.0, 2.11, 20.53], [2.79, 1.58, 20.79], [5.58, 4.87, 20.99], [5.58, 3.34, 21.73], [1.4, 0.1, 22.39], [4.18, 0.1, 22.39], [2.79, 5.35, 22.55], [4.18, 3.16, 22.71], [1.4, 3.16, 22.71], [5.58, 7.37, 23.37], [5.57, 5.79, 23.93], [2.8, 1.55, 24.26], [0.01, 1.1, 24.66], [2.7, 3.95, 25.02], [0.03, 3.68, 25.07], [2.76, 6.65, 24.85], [2.76, 5.38, 25.95], [3.42, 1.36, 26.79], [1.02, 2.45, 27.19], [5.5, 0.08, 27.02], [1.37, 5.46, 26.94], [4.25, 5.33, 26.78], [2.43, 1.88, 28.05], [1.95, 0.49, 28.96], [5.49, 4.23, 28.54], [3.59, 2.82, 29.03], [2.35, 0.18, 43.12], [3.73, 1.11, 42.1], [3.56, 6.74, 41.26], [2.63, 1.76, 40.66], [0.95, 1.06, 39.83], [4.86, 0.35, 38.98], [2.07, 0.34, 38.4], [3.73, 1.06, 37.55], [3.54, 6.73, 36.72], [2.61, 1.76, 36.12], [0.94, 1.06, 35.28], [4.85, 0.35, 34.44], [2.05, 0.36, 33.85], [3.73, 1.07, 33.0], [3.52, 6.73, 32.25], [2.61, 1.77, 31.55], [0.97, 1.02, 30.66], [5.05, 0.12, 29.68], [4.21, 2.66, 43.12], [0.01, 3.59, 42.1], [5.42, 1.78, 41.26], [4.49, 4.24, 40.66], [2.81, 3.54, 39.83], [1.14, 2.83, 38.98], [3.93, 2.82, 38.4], [0.01, 3.54, 37.55], [5.4, 1.77, 36.72], [4.47, 4.25, 36.12], [2.81, 3.54, 35.28], [1.14, 2.82, 34.43], [3.93, 2.84, 33.83], [0.04, 3.53, 32.98], [5.41, 1.74, 32.12], [4.5, 4.26, 31.56], [2.82, 3.55, 30.72], [1.19, 2.82, 29.86], [0.49, 5.15, 43.12], [1.87, 6.07, 42.1], [1.7, 4.26, 41.26], [0.77, 6.72, 40.66], [4.67, 6.02, 39.83], [3.0, 5.31, 38.98], [0.21, 5.31, 38.4], [1.87, 6.02, 37.55], [1.68, 4.25, 36.72], [0.75, 6.73, 36.12], [4.66, 6.02, 35.28], [2.98, 5.31, 34.46], [0.2, 5.3, 33.85], [1.86, 6.02, 33.02], [1.73, 4.24, 32.19], [0.78, 6.71, 31.55], [4.61, 6.1, 30.82], [3.15, 5.29, 29.83]], "relaxed_positions_A": [[2.36, 3.59, 7.28], [0.09, 2.87, 7.93], [2.17, 6.24, 8.05], [2.67, 4.71, 8.51], [4.3, 1.29, 9.32], [1.4, 1.45, 9.44], [0.25, 6.61, 9.63], [1.56, 4.33, 9.8], [4.35, 4.61, 9.05], [2.87, 1.16, 10.25], [2.74, 7.09, 11.03], [0.03, 2.87, 11.28], [2.99, 2.36, 11.48], [5.51, 5.38, 11.82], [2.81, 4.88, 12.06], [0.04, 0.68, 12.29], [5.58, 6.6, 13.02], [1.4, 3.37, 13.68], [4.18, 3.37, 13.68], [2.79, 1.17, 13.84], [4.18, 6.42, 14.0], [1.4, 6.42, 14.0], [5.58, 3.19, 14.66], [5.58, 1.66, 15.39], [2.79, 4.95, 15.6], [5.58, 4.41, 15.86], [2.79, 0.02, 16.17], [5.58, 6.93, 16.43], [2.79, 2.78, 16.64], [2.79, 1.25, 17.37], [4.18, 5.46, 18.03], [1.39, 5.46, 18.03], [5.58, 3.26, 18.19], [1.39, 1.07, 18.35], [4.18, 1.07, 18.35], [2.79, 5.28, 19.01], [2.79, 3.75, 19.75], [0.0, 7.04, 19.95], [2.79, 6.5, 20.21], [0.0, 2.11, 20.53], [2.79, 1.58, 20.79], [5.58, 4.87, 20.99], [5.58, 3.34, 21.73], [1.4, 0.1, 22.39], [4.18, 0.1, 22.39], [2.79, 5.35, 22.55], [4.18, 3.16, 22.71], [1.4, 3.16, 22.71], [5.58, 7.37, 23.37], [5.58, 5.79, 23.96], [2.81, 1.56, 24.26], [0.03, 1.11, 24.65], [2.73, 3.95, 25.01], [0.05, 3.68, 25.1], [2.78, 6.66, 24.87], [2.79, 5.38, 25.96], [3.48, 1.37, 26.79], [1.08, 2.45, 27.2], [5.55, 0.07, 26.98], [1.38, 5.44, 26.92], [4.27, 5.33, 26.81], [2.49, 1.87, 28.04], [1.97, 0.47, 28.94], [5.55, 4.28, 28.57], [3.59, 2.87, 29.03], [2.26, 0.14, 43.09], [3.63, 1.06, 42.07], [3.47, 6.7, 41.24], [2.54, 1.72, 40.64], [0.85, 1.01, 39.81], [4.76, 0.3, 38.96], [1.97, 0.3, 38.37], [3.64, 1.01, 37.52], [3.44, 6.69, 36.69], [2.52, 1.72, 36.09], [0.85, 1.01, 35.26], [4.78, 0.3, 34.41], [1.99, 0.32, 33.83], [3.66, 1.03, 32.97], [3.43, 6.65, 32.26], [2.57, 1.75, 31.53], [0.96, 0.98, 30.62], [5.04, 0.07, 29.59], [4.12, 2.62, 43.09], [-0.09, 3.54, 42.07], [5.33, 1.74, 41.24], [4.39, 4.2, 40.64], [2.71, 3.5, 39.81], [1.04, 2.78, 38.96], [3.83, 2.78, 38.37], [-0.08, 3.5, 37.52], [5.3, 1.72, 36.69], [4.38, 4.2, 36.09], [2.71, 3.49, 35.25], [1.05, 2.77, 34.4], [3.86, 2.79, 33.8], [-0.05, 3.49, 32.95], [5.34, 1.71, 32.08], [4.42, 4.28, 31.57], [2.77, 3.55, 30.72], [1.15, 2.8, 29.89], [0.4, 5.1, 43.09], [1.77, 6.03, 42.07], [1.61, 4.22, 41.24], [0.68, 6.68, 40.64], [4.57, 5.98, 39.81], [2.9, 5.27, 38.96], [0.11, 5.26, 38.37], [1.78, 5.98, 37.52], [1.58, 4.2, 36.69], [0.66, 6.68, 36.09], [4.57, 5.97, 35.26], [2.89, 5.27, 34.45], [0.11, 5.26, 33.83], [1.77, 5.98, 33.01], [1.64, 4.21, 32.19], [0.72, 6.69, 31.53], [4.54, 6.13, 30.8], [2.99, 5.31, 29.89]], "largest_force_eV_per_A": 0.07}, "run_times": ["structure search with the learned potential PET-MAD and D3 (119 atoms): 332 s on 16 vCPUs (Intel Xeon).", "r²SCAN+rVV10 potentials and edges of a bulk crystal in our DFT code (13 atoms): 11 s on 16 vCPUs (AMD EPYC).", "HSE06 band edges of a bulk crystal in our DFT code (13 atoms): 22 s on 16 vCPUs (AMD EPYC).", "r²SCAN+rVV10 relaxation of a slab in our DFT code, 3 runs (54 to 119 atoms): 51 to 892 s each on 16 vCPUs (Intel Xeon).", "r²SCAN+rVV10 single point of a slab in our DFT code, 3 runs (54 to 119 atoms): 46 to 551 s each on 16 vCPUs (Intel Xeon)."]}